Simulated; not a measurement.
{"series": "O replaced by 2 F, on bare α-Al₂O₃(0001)", "what_changes": "the coverage", "about": "These values are gathered from the members' own records, and the series may have further members that aren't given here. A pair of members is compared in the methods that have both. The methods disagree on it if two put it in opposite orders, each by more than any stated margin, and it's otherwise too close to tell if one is within that margin. Signs are counted likewise. A percentage is null where the mean size is within the margin. Agreement between methods doesn't show that they're right.", "quantities": [{"quantity": "the mean energy of O(surface) + 2 HF(g) → 2 F(surface) + H₂O(g), in eV", "methods_and_checks": ["r²SCAN+rVV10, on the lowest structures that a search on learned potentials and DFT's relaxations found. A mean or a change counts from the starting surface. RPBE, rev-vdW-DF2 and HSE06 are single points on the r²SCAN+rVV10 structures and lattice, and of those only rev-vdW-DF2 has dispersion. The cell keeps the untreated lattice, so a modified layer can be strained. Energies have no zero-point, thermal or spin–orbit terms, and none is a barrier. These values haven't been checked against measurements."], "members": [{"member": "0.7 per nm², or 1/7 for each (1×1) cell of the unreconstructed face", "note": "Back bonds broken in the cell, besides those of the atoms that were exchanged: 0. Added atoms that lie beneath a neighbour: 1.", "r²SCAN+rVV10": -2.63, "RPBE": -2.4, "rev-vdW-DF2": -2.47, "HSE06": -2.43}, {"member": "2.9 per nm², or 4/7 for each (1×1) cell of the unreconstructed face", "note": "Back bonds broken in the cell, besides those of the atoms that were exchanged: 0. Added atoms that lie beneath a neighbour: 1. Atoms other than H, N, O, S and halogens that lie over 1.2 Å from the starting places that they best match: 1 Al (up to 7.3 Å). New bonds among the surface's own atoms: 3 Al–O.", "r²SCAN+rVV10": -2.96, "RPBE": -2.59, "rev-vdW-DF2": -2.74, "HSE06": -2.72}, {"member": "5.1 per nm², or 1 for each (1×1) cell of the unreconstructed face", "note": "Back bonds broken in the cell, besides those of the atoms that were exchanged: 0. Added atoms that lie beneath a neighbour: 0. Atoms other than H, N, O, S and halogens that lie over 1.2 Å from the starting places that they best match: 3 Al (up to 5.7 Å). New bonds among the surface's own atoms: 7 Al–O.", "r²SCAN+rVV10": -2.78, "RPBE": -2.38, "rev-vdW-DF2": -2.55, "HSE06": -2.53}, {"member": "7.3 per nm², or 10/7 for each (1×1) cell of the unreconstructed face", "note": "Back bonds broken in the cell, besides those of the atoms that were exchanged: 0. Added atoms that lie beneath a neighbour: 3. Atoms other than H, N, O, S and halogens that lie over 1.2 Å from the starting places that they best match: 3 Al (up to 5.6 Å). New bonds among the surface's own atoms: 7 Al–O.", "r²SCAN+rVV10": -2.48, "RPBE": -2.05, "rev-vdW-DF2": -2.24, "HSE06": -2.22}, {"member": "10.2 per nm², or 2 for each (1×1) cell of the unreconstructed face", "note": "Back bonds broken in the cell, besides those of the atoms that were exchanged: 1. Added atoms that lie beneath a neighbour: 6. Atoms other than H, N, O, S and halogens that lie over 1.2 Å from the starting places that they best match: 5 Al (up to 5.0 Å; 3 lifted by over 1.5 Å, and at most 2.9). New bonds among the surface's own atoms: 4 Al–O.", "r²SCAN+rVV10": -2.15, "RPBE": -1.79, "rev-vdW-DF2": -1.93, "HSE06": -1.93}], "agreement": {"margin": 0.03, "all methods": {"on_each_member's_sign": {"agree": 5, "disagree": 0}, "on_each_pair's_order": {"agree": 9, "disagree": 0, "too_close_to_tell": 1}}, "RPBE against r²SCAN+rVV10": {"on_each_member's_sign": {"agree": 5, "disagree": 0}, "on_each_pair's_order": {"agree": 9, "disagree": 0, "too_close_to_tell": 1}, "mean_difference": 0.358, "mean_absolute_difference_as_percent_of_the_mean_size": 13.8, "mean_absolute_difference_in_changes_between_members_as_percent_of_their_mean_size": 22.9}, "rev-vdW-DF2 against r²SCAN+rVV10": {"on_each_member's_sign": {"agree": 5, "disagree": 0}, "on_each_pair's_order": {"agree": 10, "disagree": 0}, "mean_difference": 0.214, "mean_absolute_difference_as_percent_of_the_mean_size": 8.2, "mean_absolute_difference_in_changes_between_members_as_percent_of_their_mean_size": 8.9}, "HSE06 against r²SCAN+rVV10": {"on_each_member's_sign": {"agree": 5, "disagree": 0}, "on_each_pair's_order": {"agree": 10, "disagree": 0}, "mean_difference": 0.234, "mean_absolute_difference_as_percent_of_the_mean_size": 9.0, "mean_absolute_difference_in_changes_between_members_as_percent_of_their_mean_size": 7.8}}}, {"quantity": "the rise of the vacuum level over the slab's inside, in eV", "methods_and_checks": ["r²SCAN+rVV10, on the lowest structures that a search on learned potentials and DFT's relaxations found. A mean or a change counts from the starting surface. RPBE, rev-vdW-DF2 and HSE06 are single points on the r²SCAN+rVV10 structures and lattice, and of those only rev-vdW-DF2 has dispersion. The cell keeps the untreated lattice, so a modified layer can be strained. Energies have no zero-point, thermal or spin–orbit terms, and none is a barrier. These values haven't been checked against measurements. A rebuilt layer's shift of levels depends on the structure that its search ended in, which all the methods share. In 76 such layers a second search moved it by a mean 22% (0.24 eV) in r²SCAN+rVV10, and by up to 2 eV, with a change of sign. It moved 78 plain overlayers' shifts by a mean 4%, and seven of those by 0.05 to 0.5 eV."], "members": [{"member": "0.7 per nm², or 1/7 for each (1×1) cell of the unreconstructed face", "r²SCAN+rVV10": 0.56, "RPBE": 0.55, "rev-vdW-DF2": 0.54, "HSE06": 0.57}, {"member": "2.9 per nm², or 4/7 for each (1×1) cell of the unreconstructed face", "r²SCAN+rVV10": 0.9, "RPBE": 0.9, "rev-vdW-DF2": 0.86, "HSE06": 0.97}, {"member": "5.1 per nm², or 1 for each (1×1) cell of the unreconstructed face", "r²SCAN+rVV10": 1.45, "RPBE": 1.43, "rev-vdW-DF2": 1.37, "HSE06": 1.55}, {"member": "7.3 per nm², or 10/7 for each (1×1) cell of the unreconstructed face", "r²SCAN+rVV10": 2.69, "RPBE": 2.64, "rev-vdW-DF2": 2.56, "HSE06": 2.83}, {"member": "10.2 per nm², or 2 for each (1×1) cell of the unreconstructed face", "r²SCAN+rVV10": 3.16, "RPBE": 3.1, "rev-vdW-DF2": 3.01, "HSE06": 3.31}], "agreement": {"margin": 0.03, "all methods": {"on_each_member's_sign": {"agree": 5, "disagree": 0}, "on_each_pair's_order": {"agree": 10, "disagree": 0}}, "RPBE against r²SCAN+rVV10": {"on_each_member's_sign": {"agree": 5, "disagree": 0}, "on_each_pair's_order": {"agree": 10, "disagree": 0}, "mean_difference": -0.028, "mean_absolute_difference_as_percent_of_the_mean_size": 1.6, "mean_absolute_difference_in_changes_between_members_as_percent_of_their_mean_size": 2.3}, "rev-vdW-DF2 against r²SCAN+rVV10": {"on_each_member's_sign": {"agree": 5, "disagree": 0}, "on_each_pair's_order": {"agree": 10, "disagree": 0}, "mean_difference": -0.084, "mean_absolute_difference_as_percent_of_the_mean_size": 4.8, "mean_absolute_difference_in_changes_between_members_as_percent_of_their_mean_size": 5.0}, "HSE06 against r²SCAN+rVV10": {"on_each_member's_sign": {"agree": 5, "disagree": 0}, "on_each_pair's_order": {"agree": 10, "disagree": 0}, "mean_difference": 0.094, "mean_absolute_difference_as_percent_of_the_mean_size": 5.4, "mean_absolute_difference_in_changes_between_members_as_percent_of_their_mean_size": 5.0}}}, {"quantity": "the energy to take off AlF₃(g), in eV", "methods_and_checks": ["r²SCAN+rVV10. Each value is one local removal from the lowest structure that a search found, with ligands from within 5 Å. What stays behind was only relaxed, so a value is an upper bound, and can jump by several eV between members with the atom that was within reach and how well its hole heals. All the methods share those structures, so their agreement doesn't make such a jump a trend in etching. None has been checked against a measurement. RPBE, rev-vdW-DF2 and HSE06 are single points on the r²SCAN+rVV10 structures and lattice, and of those only rev-vdW-DF2 has dispersion. The cell keeps the untreated lattice, so a modified layer can be strained. Energies have no zero-point, thermal or spin–orbit terms, and none is a barrier."], "members": [{"member": "2.9 per nm², or 4/7 for each (1×1) cell of the unreconstructed face", "note": "Bonds cut: 3 Al–O and 3 Al–F. It had 3 of its 3 ligands already.", "r²SCAN+rVV10": 5.8, "RPBE": 4.31, "rev-vdW-DF2": 5.26, "HSE06": 5.08}, {"member": "5.1 per nm², or 1 for each (1×1) cell of the unreconstructed face", "note": "Bonds cut: 3 Al–O and 3 Al–F. It had 3 of its 3 ligands already. With the rest in its lowest known form it would be 4.33 eV in r²SCAN+rVV10.", "r²SCAN+rVV10": 4.66, "RPBE": 3.03, "rev-vdW-DF2": 4.1, "HSE06": 3.87}, {"member": "7.3 per nm², or 10/7 for each (1×1) cell of the unreconstructed face", "note": "Bonds cut: 2 Al–O and 3 Al–F. It had 3 of its 3 ligands already.", "r²SCAN+rVV10": 3.06, "RPBE": 1.41, "rev-vdW-DF2": 2.51, "HSE06": 2.27}, {"member": "10.2 per nm², or 2 for each (1×1) cell of the unreconstructed face", "note": "Bonds cut: 4 Al–F. It had 3 of its 3 ligands already. With the rest in its lowest known form it would be 3.05 eV in r²SCAN+rVV10.", "r²SCAN+rVV10": 3.9, "RPBE": 2.3, "rev-vdW-DF2": 3.27, "HSE06": 3.17}], "agreement": {"margin": 0.03, "all methods": {"on_each_member's_sign": {"agree": 4, "disagree": 0}, "on_each_pair's_order": {"agree": 6, "disagree": 0}}, "RPBE against r²SCAN+rVV10": {"on_each_member's_sign": {"agree": 4, "disagree": 0}, "on_each_pair's_order": {"agree": 6, "disagree": 0}, "mean_difference": -1.59, "mean_absolute_difference_as_percent_of_the_mean_size": 36.6, "mean_absolute_difference_in_changes_between_members_as_percent_of_their_mean_size": 5.7}, "rev-vdW-DF2 against r²SCAN+rVV10": {"on_each_member's_sign": {"agree": 4, "disagree": 0}, "on_each_pair's_order": {"agree": 6, "disagree": 0}, "mean_difference": -0.57, "mean_absolute_difference_as_percent_of_the_mean_size": 13.1, "mean_absolute_difference_in_changes_between_members_as_percent_of_their_mean_size": 3.1}, "HSE06 against r²SCAN+rVV10": {"on_each_member's_sign": {"agree": 4, "disagree": 0}, "on_each_pair's_order": {"agree": 6, "disagree": 0}, "mean_difference": -0.757, "mean_absolute_difference_as_percent_of_the_mean_size": 17.4, "mean_absolute_difference_in_changes_between_members_as_percent_of_their_mean_size": 3.0}}}]}